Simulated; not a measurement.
{"formula": "BaLaSb2Te6", "space_group": "P2_1/c", "property": "orbital make-up of the electronic states", "method": {"name": "r²SCAN+rVV10, with Löwdin's projections of the states", "program": "our DFT code", "known_error": "In our tests on 61 crystals, our DFT code and VASP agreed within 0.05 eV on a centre and 1 point on a share nine times in ten, but another choice of orbitals often changes a share by 10 to 60% of itself, and typically moves a centre by 0.1 eV, or by 0.3 for an early metal's d and 0.7 for a metal's p."}, "notes": ["Our DFT code projects the states on free atoms' orbitals, made orthogonal by Löwdin's method, and our own script averages over energy, so counts and shares are approximate.", "A shell's centre is the mean energy of the middle 80% of its filled states, over all its element's atoms, and its marks are the means around their 10% and 90% points. Its count includes its share of the bonds, so a formally empty shell has one too.", "Energies are from the valence-band top, and states are counted down to −12 eV, or −17 for Ba 5p, La 5d, Sb 5s, Sb 5p, Te 5s and Te 5p. A shell may have gaps between its marks, so its centre is a mean and needn't be a level. Weight in a distant band can pull a mark far out, and the centre too.", "The shares of the highest filled and the lowest empty state are means over any states that are degenerate with them. Those within 0.3 eV can differ, since a flatter band nearby can outweigh that state.", "The rest of the states lies in shells that aren't named, such as most elements' outer s, or in no orbital, as between the atoms. Most metals' empty p shells aren't projected on, so their neighbours' counts and shares take in part of that weight.", "The empty d shell of Ba is projected on for the shares, and not for the counts.", "The d shells of Ba and La are wide enough to take in part of the neighbours' states, so their weight in the filled states can be too high.", "The f shell of La is empty in the free atom, so its count is mixed in from other states, and its weight in the filled states depends much on the projection.", "These states are calculated without spin–orbit coupling, which would split Ba 5p, Sb 5p and Te 5p.", "The remaining notes are on the crystal's structure and ground state.", "Without spin–orbit coupling, a narrow gap in r²SCAN+rVV10 of a compound of Sb, Te, Hg or Tl can be too wide as well as too narrow."], "values": {"filled_shells": {"Ba 5p": {"electrons_per_atom": 6.0, "centre_eV": -13.91, "lower_mark_eV": -14.0, "upper_mark_eV": -13.4}, "La 5d": {"electrons_per_atom": 1.9, "centre_eV": null, "lower_mark_eV": null, "upper_mark_eV": -1.4}, "La 4f": {"electrons_per_atom": 0.2, "centre_eV": -1.75, "lower_mark_eV": -4.5, "upper_mark_eV": -0.5}, "Sb 5s": {"electrons_per_atom": 1.9, "centre_eV": -9.16, "lower_mark_eV": -12.4, "upper_mark_eV": -2.5}, "Sb 5p": {"electrons_per_atom": 2.7, "centre_eV": null, "lower_mark_eV": null, "upper_mark_eV": -1.7}, "Te 5s": {"electrons_per_atom": 1.8, "centre_eV": -11.16, "lower_mark_eV": -12.4, "upper_mark_eV": -8.0}, "Te 5p": {"electrons_per_atom": 4.5, "centre_eV": -2.67, "lower_mark_eV": -5.1, "upper_mark_eV": -1.1}}, "shares_within_0.3_eV_of_the_valence_band_top_percent": {"Te 5p": 71, "Sb 5p": 9, "Sb 5s": 6, "La 5d": 5, "La 4f": 3, "Te 5s": 2, "Ba 5d": 2, "the rest": 2}, "shares_within_0.3_eV_of_the_conduction_band_bottom_percent": {"Sb 5p": 46, "Te 5p": 34, "Te 5s": 7, "Ba 5d": 3, "La 5d": 3, "Sb 5s": 1, "La 4f": 1, "the rest": 5}, "shares_of_the_highest_filled_state_percent": {"Te 5p": 73, "Sb 5p": 9, "Sb 5s": 5, "La 5d": 5, "La 4f": 3, "Ba 5d": 2, "Te 5s": 1, "the rest": 2}, "shares_of_the_lowest_empty_state_percent": {"Sb 5p": 50, "Te 5p": 31, "Te 5s": 9, "Ba 5d": 3, "La 5d": 1, "Sb 5s": 1, "La 4f": 1, "the rest": 5}}, "structure": {"cell": {"a": 4.568, "b": 16.243, "c": 18.278, "beta": 92.72}, "sites": [["Ba", "4e", 0.2441, 0.2131, 0.3303], ["La", "4e", 0.2212, 0.1291, 0.5928], ["Sb", "4e", 0.2173, 0.6208, 0.472], ["Sb", "4e", 0.2424, 0.5214, 0.6957], ["Te", "4e", 0.1899, 0.5355, 0.2051], ["Te", "4e", 0.2153, 0.0787, 0.9126], ["Te", "4e", 0.262, 0.1645, 0.1303], ["Te", "4e", 0.2642, 0.7115, 0.0206], ["Te", "4e", 0.2675, 0.6751, 0.7786], ["Te", "4e", 0.3022, 0.0163, 0.4365]], "relaxed_in": "r²SCAN+rVV10", "starting_structure": "a guess, made by putting other elements into another crystal's structure, and relaxing or resizing it with learned potentials"}, "ground_state": {"method": "r²SCAN+rVV10", "program": "our DFT code", "energy_above_hull_meV_per_atom": 0, "magnetic_order": "none"}, "notes_on_the_results": {"notes": ["Part of La 5d lies far down, among the s bands, which pull its lower mark down to −10.0 eV, and can pull its centre too, which comes out at −3.24 eV, so neither is given as a value.", "Part of Sb 5p lies far down, among the s bands, which pull its lower mark down to −9.3 eV, and can pull its centre too, which comes out at −4.04 eV, so neither is given as a value.", "The highest energy at which Ba 5p holds most of the states is −13.76 eV, and the next band begins 0.55 eV above that."]}, "run_times": {"this_property": ["Our DFT code, r²SCAN+rVV10 single point with density of states, 2 runs (40 atoms, 63 k-points, 144-point k-mesh for the density of states): 8.1 to 8.4 min each on 16 vCPUs (AMD EPYC).", "Of these, the runs added for the analysis of the shells (methods run: r²SCAN+rVV10) used 2.2 vCPU-hours.", "Of these, the runs added for the analysis of the band edges (methods run: r²SCAN+rVV10) used 2.2 vCPU-hours.", "A calculation may also rest on runs that weren't added for it."]}}